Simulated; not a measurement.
{"formula": "Y4MnOS6", "space_group": "P6_3mc", "property": "orbital make-up of the electronic states", "method": {"name": "r²SCAN, with Löwdin's projections of the states", "program": "our DFT code", "known_error": "In our tests on 61 crystals, our DFT code and VASP agreed within 0.05 eV on a centre and 1 point on a share nine times in ten, but another choice of orbitals often changes a share by 10 to 60% of itself, and typically moves a centre by 0.1 eV, or by 0.3 for an early metal's d and 0.7 for a metal's p."}, "notes": ["Our DFT code projects the states on free atoms' orbitals, made orthogonal by Löwdin's method, and our own script averages over energy, so counts and shares are approximate.", "A shell's centre is the mean energy of the middle 80% of its filled states, over all its element's atoms, and its marks are the means around their 10% and 90% points. Its count includes its share of the bonds, so a formally empty shell has one too.", "What a shell has below the lowest energy that is counted, as in the 2s bands of N, O and F, is left out, so its count can be short.", "Energies are from the valence-band top, and states are counted down to −12 eV. A shell may have gaps between its marks, so its centre is a mean and needn't be a level. Weight in a distant band can pull a mark far out, and the centre too.", "The shares of the highest filled and the lowest empty state are means over any states that are degenerate with them. Those within 0.3 eV can differ, since a flatter band nearby can outweigh that state.", "The rest of the states lies in shells that aren't named, such as most elements' outer s, or in no orbital, as between the atoms. Most metals' empty p shells aren't projected on, so their neighbours' counts and shares take in part of that weight.", "The d shell of Y is wide enough to take in part of the neighbours' states, so its weight in the filled states can be too high.", "The remaining notes are on the crystal's structure and ground state.", "r²SCAN can choose the wrong magnetic order, or give one to a crystal that really has none."], "caution": "The crystal's structure or ground state is in some doubt; see the notes after the results.", "structure": {"cell": {"a": 9.089, "c": 6.547}, "sites": [["Y", "2b", "1/3", "2/3", 0], ["Y", "6c", 0.2001, 0.7999, 0.4685], ["Mn", "2a", 0, 0, 0.2978], ["O", "2b", "1/3", "2/3", 0.3418], ["S", "6c", 0.1274, 0.8726, 0.0728], ["S", "6c", 0.4663, 0.5337, 0.745]], "relaxed_in": "r²SCAN", "starting_structure": "a guess, made by putting other elements into another crystal's structure, and relaxing or resizing it with learned potentials"}, "values": {"filled_shells": {"Y 4d": {"electrons_per_atom": 1.5, "centre_eV": -3.18, "lower_mark_eV": -7.3, "upper_mark_eV": -1.2}, "Mn 3d": {"electrons_per_atom": 5.3, "centre_eV": -2.73, "lower_mark_eV": -4.2, "upper_mark_eV": -0.7}, "O 2p": {"electrons_per_atom": 4.9, "centre_eV": -4.16, "lower_mark_eV": -4.9, "upper_mark_eV": -2.4}, "S 3p": {"electrons_per_atom": 4.8, "centre_eV": -2.51, "lower_mark_eV": -4.4, "upper_mark_eV": -0.9}}, "shares_within_0.3_eV_of_the_valence_band_top_percent": {"S 3p": 62, "Mn 3d": 27, "Y 4d": 7, "the rest": 4}, "shares_within_0.3_eV_of_the_conduction_band_bottom_percent": {"Mn 3d": 54, "Y 4d": 31, "S 3p": 6, "O 2p": 1, "the rest": 8}, "shares_of_the_highest_filled_state_percent": {"S 3p": 65, "Mn 3d": 26, "Y 4d": 5, "the rest": 3}, "shares_of_the_lowest_empty_state_percent": {"Mn 3d": 52, "Y 4d": 33, "S 3p": 4, "O 2p": 1, "the rest": 9}}, "ground_state": {"method": "r²SCAN", "program": "our DFT code", "energy_above_hull_meV_per_atom": 53, "magnetic_order": "antiferromagnetic"}, "notes_on_the_results": {"notes": ["The remaining notes are on the crystal's structure and ground state.", "Without a U, the gap in r²SCAN of a compound with moments on an open d shell can be several times too narrow."]}, "run_times": {"this_property": ["Our DFT code, r²SCAN single point with density of states (24 atoms, 4×4×4 k-mesh, 441-point k-mesh for the density of states, spin-polarised): 1.9 min on 16 vCPUs (AMD EPYC)."]}}